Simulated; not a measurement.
{"material": "Pa-3 CuS₂(100) on Cmcm AgCuS(010)", "family": "metals on semiconductors and insulators", "design": {"substrate": "AgCuS", "film": "CuS2", "fit": 1}, "method": "One abrupt interface between two stoichiometric slabs in vacuum, at 0 K, with the film strained to the substrate. Each crystal was relaxed beforehand in r²SCAN+rVV10 in VASP. The learned potential PET-MAD ranked its faces and endings, and with D3 chose the arrangement, and but for a ferromagnet set the film's thinning and inner displacements and each slab's far face, which DFT holds as they are. r²SCAN+rVV10 in our DFT code (PAW, 480 eV, dipole correction) relaxed up to 6 Å on each side of the interface, and the same atoms of each slab alone, for up to three pairs of endings. The values are those of the pair with the highest work of separation less what its two cuts cost in the potential. Band edges are those of the unstrained bulk crystals in HSE06, plus any spin–orbit shift from r²SCAN in VASP, lined up by the atoms' potentials in each slab's middle, and followed to the interface along any field there.", "check_against_measurements": {"summary": "The barriers were compared with published measurements on 249 pairs, whatever face was measured and with a pair's two barriers related by its measured gap, and were 0.45 eV off for electrons and 0.53 for holes (root mean square), with the largest misses on wide gaps. Their differences between two substrates under one metal beat predicting none, though for electrons only narrowly without the gaps of over 5 eV, but those between two metals on one substrate didn't: they were 0.44 eV off against 0.38, though 70% of those measured at 0.2 eV or more had the right sign. The works were compared with those of 62 pairs, mostly from liquid drops on ceramics or glass and then raised by 28% (the median by which the solid metals' calculated surface energies exceed their liquids' measured surface tensions), and were 0.76 J/m² too high on average, most of all on nitrides, SiC and diamond, and their differences were worse than predicting none (1.04 against 0.54 J/m²). The dipole is unchecked. Where two metals' barriers were calculated to differ by 0.65 eV or more, the measured difference was typically a third of that, so a ranking of metals is the calculation's, and may not hold in real contacts. The 25 electron barriers that were calculated at 0.6 eV or less, with 1.5 eV or more for holes, were 0.5 eV too low on average. About a fifth of the library was added after this comparison: most of its magnets, ordered alloys and semimetals, every crystal of over 24 atoms, and those with Pr, Nd or a noble gas. Eleven electron barriers with those metals, seven of them Cr's, were then 0.77 eV off, or 0.43 without Cr on BN, which was 2.2 eV too low. Three more were stopped unfinished.", "properties": {"electron barrier": {"bar": "missed, with an error in a change of substrate of 0.63 eV, against a bar of 0.40 and 1.31 for predicting no change", "least_change_taken_as_resolved": "0.65 eV"}, "hole barrier": {"bar": "missed, with an error in a change of substrate of 0.80 eV, against a bar of 0.40 and 1.71 for predicting no change", "least_change_taken_as_resolved": "0.8 eV"}}, "failed": {"a barrier's change between two metals on one substrate": "an error of 0.44 eV, against a bar of 0.40 and 0.38 for predicting no change", "work of separation": "an error in a change of 1.04 J/m², against a bar of 0.45 and 0.54 for predicting no change"}}, "warnings": ["Nothing tests whether the two crystals would react, or whether this interface could be grown. Other faces, endings or oxygen contents can give very different values."], "caution": "Some of these results are doubtful; see the notes after them.", "substrate": {"formula": "AgCuS", "space_group": "Cmcm", "lattice_lengths_A": [3.934, 6.718, 8.112], "face": "(010)", "cells_in_the_ending": 1, "outer_planes_before_relaxing": "S, Ag₂Cu at 1.3 Å, Cu at 1.6 Å, S at 2.7 Å", "hse06_gap_eV": 1.13, "spin_orbit_coupling_included": true, "bare_ionisation_energy_eV": 5.86, "bare_electron_affinity_eV": 4.73}, "film": {"formula": "CuS2", "space_group": "Pa-3", "lattice_lengths_A": [5.761, 5.761, 5.761], "face": "(100)", "cells_in_the_ending": 1, "outer_planes_before_relaxing": "S₂, Cu₂ at 0.6 Å, S₂ at 1.2 Å, S₂ at 2.9 Å", "bare_work_function_eV": 5.23}, "fit": "2 cells of CuS₂(100) on 2 of AgCuS(010), with [01-1] along [100], in 63.8 Å² and 132 atoms; the film is strained by −0.4% and −3.4% in the plane and +3.1% along its normal", "values": {"electron_barrier_eV": 0.67, "hole_barrier_eV": 0.45, "work_of_separation_J_per_m2": 0.59, "shortest_distance_across_A": 2.18, "interface_dipole_eV": -0.17}, "standard_errors": {"electron_barrier_eV": 0.2, "hole_barrier_eV": 0.2}, "definitions": {"electron_barrier_eV": "The substrate's conduction edge less the Fermi level.", "hole_barrier_eV": "The Fermi level less the substrate's valence edge.", "work_of_separation_J_per_m2": "The energy to part the interface into two relaxed slabs, with the film still strained.", "shortest_distance_across_A": "The shortest distance between an atom of the substrate and one of the film.", "interface_dipole_eV": "How far joining raises the film's levels against the substrate's, from where a common vacuum level puts them.", "standard_errors": "Rough allowances for tied endings, a field in a slab or charge in r²SCAN's bands. They aren't statistical, and leave out the method's own error."}, "search": ["the learned potential PET-MAD, with D3's dispersion, relaxed 32 placings, and has a work of separation of 0.65 J/m² for this one", "AgCuS ends, before relaxing and in one cell of its face, in S, Ag₂Cu at 1.3 Å, Cu at 1.6 Å, S at 2.7 Å", "CuS₂ ends, before relaxing and in one cell of its face, in S₂, Cu₂ at 0.6 Å, S₂ at 1.2 Å, S₂ at 2.9 Å"], "other_endings": [], "bonding": "shortest distance across 2.18 Å (S–Cu, the film's atom first); contacts within 1.17 times their covalent radii and 0.7 Å of both atoms' shortest: S–Cu 3.1 per nm² at 2.18–2.74 Å, Cu–S 3.1 per nm² at 2.40–2.41 Å, S–Ag 3.1 per nm² at 2.54–2.61 Å", "structure": {"cell_A": [[7.868, 0.0, 0.0], [0.0, 8.112, 0.0], [0.0, 0.0, 48.0]], "symbols": "S Cu Ag Ag Cu S S Cu Ag Ag Cu S S Cu Ag Ag Cu S S Cu Ag Ag Cu S S Cu Ag Ag Cu S S Cu Ag Ag Cu S S Cu Ag Ag Cu S S Cu Ag Ag Cu S S Cu Ag Ag Cu S S Cu Ag Ag Cu S S Cu Ag Ag Cu S S Cu Ag Ag Cu S S Cu Ag Ag Cu S S Cu Ag Ag Cu S S S Cu Cu S S S S Cu Cu S S S S Cu Cu S S S S Cu Cu S S S S Cu Cu S S S S Cu Cu S S S S Cu Cu S S S S Cu Cu S S", "substrate_atoms": 84, "positions_from_the_learned_potential_A": [[0.01, 6.08, 6.83], [1.98, 6.08, 7.88], [0.01, 4.11, 8.25], [0.01, 8.04, 8.25], [1.97, 2.01, 8.78], [3.94, 2.03, 9.53], [1.97, 6.08, 10.23], [3.94, 6.08, 11.31], [1.97, 4.08, 11.63], [1.97, 8.08, 11.65], [3.93, 2.02, 11.86], [1.97, 2.03, 12.95], [3.93, 6.08, 13.59], [1.97, 6.08, 14.67], [0.0, 4.06, 14.95], [0.0, 0.0, 14.95], [1.97, 2.03, 15.22], [0.0, 2.03, 16.31], [1.97, 6.08, 16.95], [0.0, 6.08, 18.03], [1.97, 4.06, 18.31], [1.97, 0.0, 18.31], [0.0, 2.03, 18.58], [1.97, 2.03, 19.67], [0.0, 6.08, 20.3], [1.97, 6.08, 21.39], [0.0, 4.06, 21.67], [0.0, 0.0, 21.67], [1.97, 2.03, 21.94], [0.0, 2.03, 23.03], [1.97, 6.08, 23.66], [0.02, 5.95, 24.81], [2.14, 4.17, 25.27], [1.78, 0.03, 25.01], [0.07, 2.12, 25.29], [1.97, 2.01, 26.46], [7.56, 5.88, 27.16], [1.81, 6.37, 27.21], [1.17, 4.21, 28.61], [7.62, 7.93, 28.45], [2.06, 1.64, 28.84], [7.8, 2.0, 29.44], [3.95, 6.08, 6.83], [5.91, 6.08, 7.88], [3.95, 4.11, 8.25], [3.94, 8.04, 8.25], [5.91, 2.01, 8.78], [0.0, 2.03, 9.53], [5.91, 6.08, 10.23], [0.01, 6.08, 11.31], [5.91, 4.08, 11.63], [5.9, 8.08, 11.65], [7.87, 2.02, 11.86], [5.9, 2.03, 12.95], [7.87, 6.08, 13.59], [5.9, 6.08, 14.67], [3.93, 4.06, 14.95], [3.93, 0.0, 14.95], [5.9, 2.03, 15.22], [3.93, 2.03, 16.31], [5.9, 6.08, 16.95], [3.93, 6.08, 18.03], [5.9, 4.06, 18.31], [5.9, 0.0, 18.31], [3.93, 2.03, 18.58], [5.9, 2.03, 19.67], [3.93, 6.08, 20.3], [5.9, 6.08, 21.39], [3.93, 4.06, 21.67], [3.93, 0.0, 21.67], [5.9, 2.03, 21.94], [3.93, 2.03, 23.03], [5.9, 6.08, 23.66], [3.94, 6.33, 24.78], [5.7, 4.1, 24.97], [6.09, 8.1, 25.02], [3.86, 2.0, 25.29], [5.9, 2.08, 26.22], [3.92, 6.78, 27.04], [6.48, 5.15, 28.95], [4.0, 4.64, 28.05], [4.68, 0.15, 28.82], [5.99, 2.54, 28.39], [4.02, 2.65, 29.34], [7.62, 1.82, 41.17], [4.52, 2.68, 41.15], [1.74, 4.81, 40.36], [5.54, 4.68, 40.36], [7.59, 3.56, 40.09], [2.82, 2.71, 40.05], [0.81, 0.72, 38.13], [5.58, 1.57, 38.13], [7.54, 6.79, 37.61], [7.56, 2.77, 37.61], [6.41, 4.77, 36.99], [1.66, 3.94, 37.0], [7.57, 1.91, 35.21], [4.45, 2.75, 35.2], [1.66, 4.78, 34.63], [5.58, 4.75, 34.61], [7.56, 3.55, 34.02], [2.82, 2.75, 34.01], [0.85, 0.61, 32.3], [5.59, 1.53, 32.25], [7.52, 6.78, 31.93], [7.6, 2.66, 31.73], [6.51, 4.83, 31.11], [1.67, 3.94, 31.18], [3.69, 5.88, 41.17], [0.58, 6.74, 41.15], [5.67, 0.76, 40.36], [1.61, 0.62, 40.36], [3.66, 7.61, 40.09], [6.75, 6.76, 40.05], [4.74, 4.78, 38.13], [1.65, 5.62, 38.13], [3.6, 2.73, 37.61], [3.63, 6.82, 37.61], [2.48, 0.71, 36.99], [5.59, 7.99, 37.0], [3.63, 5.96, 35.26], [0.51, 6.77, 35.27], [5.6, 0.73, 34.63], [1.65, 0.7, 34.63], [3.62, 7.64, 34.14], [6.71, 6.78, 34.14], [4.75, 4.81, 32.16], [1.67, 5.63, 32.28], [3.64, 2.74, 31.68], [3.66, 6.83, 31.92], [2.47, 0.56, 31.1], [5.6, 7.91, 31.17]], "relaxed_positions_A": [[0.01, 6.08, 6.83], [1.98, 6.08, 7.88], [0.01, 4.11, 8.25], [0.01, 8.04, 8.25], [1.97, 2.01, 8.78], [3.94, 2.03, 9.53], [1.97, 6.08, 10.23], [3.94, 6.08, 11.31], [1.97, 4.08, 11.63], [1.97, 8.08, 11.65], [3.93, 2.02, 11.86], [1.97, 2.03, 12.95], [3.93, 6.08, 13.59], [1.97, 6.08, 14.67], [0.0, 4.06, 14.95], [0.0, 0.0, 14.95], [1.97, 2.03, 15.22], [0.0, 2.03, 16.31], [1.97, 6.08, 16.95], [0.0, 6.08, 18.03], [1.97, 4.06, 18.31], [1.97, 0.0, 18.31], [0.0, 2.03, 18.58], [1.97, 2.03, 19.67], [0.0, 6.08, 20.3], [1.97, 6.08, 21.39], [0.0, 4.06, 21.67], [0.0, 0.0, 21.67], [1.97, 2.03, 21.94], [0.0, 2.03, 23.03], [1.97, 6.08, 23.66], [0.02, 5.99, 24.81], [2.15, 4.21, 25.31], [1.8, 0.03, 24.97], [0.05, 2.11, 25.28], [1.96, 2.01, 26.42], [7.55, 5.85, 27.13], [1.77, 6.39, 27.24], [1.14, 4.24, 28.65], [7.64, 7.89, 28.46], [2.06, 1.7, 28.72], [7.82, 1.95, 29.46], [3.95, 6.08, 6.83], [5.91, 6.08, 7.88], [3.95, 4.11, 8.25], [3.94, 8.04, 8.25], [5.91, 2.01, 8.78], [0.0, 2.03, 9.53], [5.91, 6.08, 10.23], [0.01, 6.08, 11.31], [5.91, 4.08, 11.63], [5.9, 8.08, 11.65], [7.87, 2.02, 11.86], [5.9, 2.03, 12.95], [7.87, 6.08, 13.59], [5.9, 6.08, 14.67], [3.93, 4.06, 14.95], [3.93, 0.0, 14.95], [5.9, 2.03, 15.22], [3.93, 2.03, 16.31], [5.9, 6.08, 16.95], [3.93, 6.08, 18.03], [5.9, 4.06, 18.31], [5.9, 0.0, 18.31], [3.93, 2.03, 18.58], [5.9, 2.03, 19.67], [3.93, 6.08, 20.3], [5.9, 6.08, 21.39], [3.93, 4.06, 21.67], [3.93, 0.0, 21.67], [5.9, 2.03, 21.94], [3.93, 2.03, 23.03], [5.9, 6.08, 23.66], [3.95, 6.29, 24.79], [5.7, 4.08, 24.96], [6.09, 8.11, 24.99], [3.87, 2.01, 25.29], [5.9, 2.07, 26.23], [3.87, 6.76, 27.03], [6.47, 5.23, 28.96], [3.99, 4.59, 28.0], [4.71, 0.06, 28.86], [6.01, 2.49, 28.4], [4.03, 2.6, 29.31], [7.61, 1.83, 41.26], [4.51, 2.69, 41.24], [1.73, 4.82, 40.45], [5.54, 4.68, 40.45], [7.58, 3.56, 40.18], [2.81, 2.71, 40.14], [0.8, 0.73, 38.22], [5.58, 1.57, 38.22], [7.53, 6.8, 37.7], [7.55, 2.77, 37.7], [6.41, 4.77, 37.08], [1.65, 3.94, 37.08], [7.56, 1.92, 35.25], [4.45, 2.76, 35.24], [1.65, 4.76, 34.71], [5.59, 4.76, 34.73], [7.55, 3.56, 34.07], [2.81, 2.76, 34.08], [0.85, 0.63, 32.37], [5.59, 1.54, 32.28], [7.52, 6.77, 31.98], [7.59, 2.67, 31.75], [6.51, 4.85, 31.1], [1.66, 3.95, 31.19], [3.68, 5.88, 41.26], [0.57, 6.74, 41.24], [5.66, 0.76, 40.45], [1.6, 0.63, 40.45], [3.65, 7.62, 40.18], [6.74, 6.77, 40.14], [4.73, 4.78, 38.22], [1.64, 5.63, 38.22], [3.59, 2.74, 37.7], [3.62, 6.83, 37.7], [2.47, 0.72, 37.08], [5.59, 8.0, 37.08], [3.62, 5.95, 35.3], [0.51, 6.77, 35.34], [5.6, 0.73, 34.69], [1.65, 0.71, 34.71], [3.62, 7.65, 34.2], [6.69, 6.76, 34.21], [4.71, 4.8, 32.09], [1.67, 5.65, 32.3], [3.65, 2.74, 31.67], [3.65, 6.85, 31.94], [2.49, 0.6, 31.19], [5.6, 7.9, 31.22]], "largest_force_eV_per_A": 0.028}, "notes_on_the_results": {"known_limit": "The crystals have begun to react or mix, which the values include, where atoms have lost at least half of their shortest bonds to their own crystal and are bonded to the other: 1 Cu of AgCuS (from S to S). Against measurements of liquid metals on crystals with a gap, this method's works of separation did worse than predicting no change. They are those of ideal, clean faces, and can be many times the measured ones, above all on diamond, SiC and nitrides.", "warnings": ["The Fermi level has reached r²SCAN's own valence band, whose carriers hold it back, so the barriers are less sure. The edges are read just behind the relaxed atoms.", "The interface has rearranged, moving an atom of Cu in AgCuS by 1.3 Å. The work includes that, and another search could end elsewhere."]}, "run_times": ["structure search with the learned potential PET-MAD and D3 (132 atoms): 333 s on 16 vCPUs (AMD EPYC).", "r²SCAN+rVV10 potentials and edges of a bulk crystal in our DFT code (6 atoms): 9 s on 16 vCPUs (AMD EPYC).", "HSE06 band edges of a bulk crystal in our DFT code (6 atoms): 13 s on 16 vCPUs (AMD EPYC).", "r²SCAN+rVV10 relaxation of a slab in our DFT code, 3 runs (48 to 132 atoms): 26 to 178 s each on 16 vCPUs (AMD EPYC).", "r²SCAN+rVV10 single point of a slab in our DFT code, 3 runs (48 to 132 atoms): 21 to 221 s each on 16 vCPUs (AMD EPYC)."]}